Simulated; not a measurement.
{"formula": "SrNi2S4", "space_group": "P2_1/m", "property": "Bader charges", "method": {"name": "r²SCAN, with Bader's analysis of the density", "program": "our DFT code", "known_error": "In our tests on over 100 crystals, our DFT code's and VASP's mean charges of an element differed by 0.01 e in the median, and by about 0.3 e at most, in perchlorates, where our DFT code's match a calculation with all the electrons."}, "notes": ["Sites are numbered by element in the order of the structure's list, and are given only where an element's atoms differ by 0.05 e or more.", "A Bader charge is not an oxidation state: in a salt it's usually smaller, and in an alloy it also counts how the atoms share the space.", "Our own script averages the atoms' charges, and gives any maximum of the density on a bond between two like atoms of a non-metal or metalloid to those atoms."], "values": {"mean_charges_e": {"Sr": 1.56, "Ni": 0.53, "S": -0.66}, "charges_of_unlike_sites_e": {"Ni1": 0.5, "Ni2": 0.57, "S1": -0.41, "S2": -0.72, "S3": -0.75}, "mean_basin_volumes_Å3": {"Sr": 18.8, "Ni": 13.3, "S": 22.2}}, "structure": {"cell": {"a": 6.291, "b": 6.437, "c": 6.968, "beta": 107.98}, "sites": [["Sr", "2e", 0.2984, 0.25, 0.5007], ["Ni", "2a", 0, 0, 0], ["Ni", "2e", 0.5159, 0.25, 0.0066], ["S", "2e", 0.0369, 0.25, 0.7966], ["S", "2e", 0.8018, 0.25, 0.5048], ["S", "4f", 0.3636, 0.0065, 0.1384]], "relaxed_in": "r²SCAN", "starting_structure": "a guess, made by putting other elements into a known structure and scaling its cell"}, "ground_state": {"method": "r²SCAN", "program": "our DFT code", "energy_above_hull_meV_per_atom": 86, "magnetic_order": "none"}, "notes_on_the_results": {"notes": ["The remaining notes are on the crystal's structure and ground state.", "At its size, the gap in r²SCAN is typically 20 to 40% too narrow, by our tests, and can be under half the real one."]}, "run_times": {"this_property": ["Our DFT code, r²SCAN single point with Bader charges (14 atoms, 150 k-points): 62 s on 4 vCPUs (AMD EPYC)."]}}